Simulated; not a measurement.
{"series": "Adsorption of ZrCl4 on NHx-ended silicon nitride", "what_changes": "its form and face", "about": "These values are gathered from the members' own records, and the series may have further members that aren't given here. A pair of members is compared in the methods that have both. The methods disagree on it if two put it in opposite orders, each by more than any stated margin, and it's otherwise too close to tell if one is within that margin. Signs are counted likewise. A percentage is null where the mean size is within the margin. Agreement between methods doesn't show that they're right.", "quantities": [{"quantity": "adsorption energy, in eV", "methods_and_checks": ["Plane-wave PAW DFT, with one adsorbate in a periodic slab's cell. A learned potential proposed the poses, r²SCAN+rVV10 relaxed the best, and the other functionals took its lowest structure, which they relaxed again on metals and left as it was elsewhere, so another form may be lower in them. Each value is for the lowest structure found in which the adsorbate stays whole, counted from the clean slab and the free adsorbate, and is negative for binding. A member that reacted in every start, or in effect in its lowest structure, is missing. Reactions weren't searched for and no barrier was calculated, so a member with no remark on a lower product may be only metastable too. Members can also differ in their cell, as each one's coverage shows, and unlike surfaces in their slab's thickness and in how fully they're ended."], "members": [{"member": "β-Si₃N₄(0001) with 6.0 NH₂ and 6.0 NH per nm²", "note": "0.7 per nm²; Zr bonded to the surface's N at 2.00 Å, hydrogen-bonded, with 1 N–H bond of the slab opened; its class is unchecked against measurements", "r²SCAN+rVV10": -1.54, "rev-vdW-DF2": -1.35, "RPBE-D3": -1.41, "HSE06-D3": -1.81, "ωB97M-V": -1.58}, {"member": "β-Si₃N₄(10-10) with 4.5 NH₂ and 4.5 NH per nm²", "note": "0.8 per nm²; Zr bonded to the surface's N at 2.33 Å, hydrogen-bonded; its class is unchecked against measurements", "r²SCAN+rVV10": -2.08, "rev-vdW-DF2": -1.88, "RPBE-D3": -1.88, "HSE06-D3": -2.35, "ωB97M-V": -2.22}, {"member": "amorphous Si₃N₄ with 4.3 NH₂ and 4.3 NH per nm²", "note": "0.9 per nm²; Zr bonded to the surface's N at 2.34 Å, hydrogen-bonded; counted from a metastable form of the clean slab; its class is unchecked against measurements", "r²SCAN+rVV10": -2.08, "rev-vdW-DF2": -1.86, "RPBE-D3": -1.86, "HSE06-D3": -2.35, "ωB97M-V": -2.28}], "agreement": {"margin": 0.05, "all methods": {"on_each_member's_sign": {"agree": 3, "disagree": 0}, "on_each_pair's_order": {"agree": 2, "disagree": 0, "too_close_to_tell": 1}}, "rev-vdW-DF2 against r²SCAN+rVV10": {"on_each_member's_sign": {"agree": 3, "disagree": 0}, "on_each_pair's_order": {"agree": 2, "disagree": 0, "too_close_to_tell": 1}, "mean_difference": 0.203, "mean_absolute_difference_as_percent_of_the_mean_size": 10.7, "mean_absolute_difference_in_changes_between_members_as_percent_of_their_mean_size": 5.6}, "RPBE-D3 against r²SCAN+rVV10": {"on_each_member's_sign": {"agree": 3, "disagree": 0}, "on_each_pair's_order": {"agree": 2, "disagree": 0, "too_close_to_tell": 1}, "mean_difference": 0.183, "mean_absolute_difference_as_percent_of_the_mean_size": 9.6, "mean_absolute_difference_in_changes_between_members_as_percent_of_their_mean_size": 16.7}, "HSE06-D3 against r²SCAN+rVV10": {"on_each_member's_sign": {"agree": 3, "disagree": 0}, "on_each_pair's_order": {"agree": 2, "disagree": 0, "too_close_to_tell": 1}, "mean_difference": -0.27, "mean_absolute_difference_as_percent_of_the_mean_size": 14.2, "mean_absolute_difference_in_changes_between_members_as_percent_of_their_mean_size": 0.0}, "ωB97M-V against r²SCAN+rVV10": {"on_each_member's_sign": {"agree": 3, "disagree": 0}, "on_each_pair's_order": {"agree": 2, "disagree": 0, "too_close_to_tell": 1}, "mean_difference": -0.127, "mean_absolute_difference_as_percent_of_the_mean_size": 6.7, "mean_absolute_difference_in_changes_between_members_as_percent_of_their_mean_size": 29.6}}}]}